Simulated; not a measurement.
{"reaction": "MoH2Cl3 + AlH3 → MoH3Cl2 + AlH2Cl", "what": "Exchange of ligands in the gas: Cl on Mo changes places with H on the Al of AlH3.", "about": "One reaction of two uncharged molecules in the gas. The first is a precursor for atomic layer or chemical vapour deposition, a fragment of one or the product of its earlier exchanges, and the other a co-reactant, etchant, by-product or radical that it may meet. Such reactions run where doses overlap, and are only analogues of those on a surface. The reaction was listed by rule, so the same pair may react faster in another way, and its molecules may never have been made. Each is taken as a monomer, though some, such as BH3 and many of Al's, dimerise. Formulas show which atoms are joined, and no multiple bonds.", "method": {"program": "PySCF 2.15.1, in Gaussian basis sets with density fitting. Elements beyond Kr have scalar-relativistic core potentials, and lighter ones no relativity.", "search": "The learned potential OrbMol-v2 searched each molecule's shapes, conformers and spins. It sought the path from random guesses with the bonds half made, and by drawing the free molecules together, and followed each saddle down on both sides. Isomers of one complex are taken to interconvert freely.", "structures": "The lowest few forms of each molecule and the lowest path's saddles were relaxed in ωB97X-D3(BJ), in def2-TZVP with def2-SVP on C and H. So were that path's intermediates, and the reactants' complex and the deepest one where the potential binds them by over 34 kJ/mol, in one whole spin. That functional also gave the harmonic vibrations (by finite differences), the dipoles, the Mayer bond orders and the Hirshfeld charges, whose free atoms are spherical, spin-restricted Hartree–Fock ones. A structure that is marked as repeated is ωB97X-V's instead, as are its vibrations.", "energies": "Single points on those structures in def2-TZVPD, with no counterpoise correction. ωB97M-V is the main method, and each molecule has the spin that is lowest in it. Open shells are unrestricted, and so is a singlet saddle, pair's complex or molecule with a partly filled d shell, where ωB97X-D3(BJ) finds that lower. Those states were tested for stability only in that functional, from which the others start. The d⁰ molecules of Cr, Ru and Os were tested too, unless a doubt says otherwise, but are taken as open shells only where all four functionals prefer that by 8 kJ/mol or more, since exact exchange favours it. Other singlet molecules are restricted and untested. r²SCAN has no exact exchange, and usually puts barriers too low. Spin–orbit coupling is left out, but for the levels of free O, OH and halogen atoms, which are from separate first-order PBE0 runs in our DFT code.", "CCSD(T)": "On restricted Hartree–Fock orbitals with a frozen core, in def2-TZVPP, plus MP2's change on going to def2-QZVPP. It isn't extrapolated to a complete basis. Transition metals' outer s and p shells, and the d shells of Ga to Br and In to I, are correlated in these valence bases with no counterpoise correction, which overbinds their saddles and complexes (by up to 26 kJ/mol, or 39%, in a few tests in MP2).", "thermal_terms": "Ideal gases at 1 bar, of rigid rotors with unscaled harmonic vibrations, each in one conformer. The entropy of modes under about 100 cm⁻¹ is damped by Grimme's formula. All the methods share these terms.", "rates": "Transition-state theory from the free reactants over each saddle, with Eckart's tunnelling. That is in series with their meeting, as hard spheres 5 Å across, and with the products' parting, by detailed balance with such a meeting (or for a single product, with its falling apart at kT/h). They're forward rates, in the limit of high pressure, with any complex in a steady state. An error of 10 kJ/mol changes one eightfold at 300 °C. The shared entropies' error can be tenfold too, and isn't in the spread."}, "known_errors": ["Against measurements on small molecules, ωB97M-V missed three of our five marks. Its reaction enthalpies are off by 7 kJ/mol on average (8%) in 27 cases with no transition metal, which passed, and by 20 (24%) in 14 with one, which missed. Its 16 rates of abstraction are off threefold on average, which passed. Its 12 other rates are off twentyfold, and their changes between like cases by 106%, which missed. The worst are its only two of transition metals: Ti(NMe2)4 with NH3 is ten million times too slow, for no known reason, and Fe(CO)4 with H2, which changes spin, 20,000 times too fast. Its 20 activation energies are off by 7 kJ/mol (42%), which missed. In that order CCSD(T), which lacks that Ti case, is off by 6%, 16%, elevenfold, eightfold and 21%. Four more cases have no calculated rate. Nearly all the rates are of silanes and germanes, and none is of Mo, W, Ru, Rh or Ir, nor of an exchange between centres, a silylation, an addition to an oxo or a transfer of O.", "In 47 random cases with a rate, most of them small, a separate search from other random starts gave one over ten times higher in 1 (2%), by 300,000 times, and over ten times lower in 2.", "DFT refines only the potential's lowest saddle for a stage, unless that fails. "], "molecules": {"MoH2Cl3": {"spin": "doublet", "reacting_bonds": ["Mo–Cl 2.25 Å, order 1.08"], "charges_e": ["Mo +0.56"], "dipole_D": 0.75, "symmetry_number": 1}, "AlH3": {"spin": "singlet", "reacting_bonds": ["Al–H 1.59 Å, order 0.95"], "charges_e": ["Al +0.49"], "dipole_D": 0.0, "symmetry_number": 6}, "MoH3Cl2": {"spin": "doublet", "reacting_bonds": ["Mo–H 1.65 Å, order 0.95"], "charges_e": ["Mo +0.53"], "dipole_D": 0.46, "symmetry_number": 2}, "AlH2Cl": {"spin": "singlet", "reacting_bonds": ["Al–Cl 2.10 Å, order 1.18"], "charges_e": ["Al +0.52"], "dipole_D": 1.3, "symmetry_number": 2}}, "reaction_enthalpy_at_298_K_kJ_mol": {"ωB97M-V": -66.1, "PW6B95-D3(BJ)": -58.8, "PBE0-D3(BJ)": -59.8, "r²SCAN-D4": -60.8, "CCSD(T)": -63.3, "range": "7.3 kJ/mol, 12% of their mean size", "signs": "agree"}, "of_which_zero_point_kJ_mol": 7.5, "reaction_entropy_at_298_K_J_mol_K": 2.3, "ωB97M-V_reaction_free_energy_at_1_bar_kJ_mol": {"100 °C": -67.3, "200 °C": -68.0, "300 °C": -68.7, "400 °C": -69.4}, "paths": [{"whole_spin": "doublet", "tries": 64, "path": "The lowest found. A lower one may exist.", "stages": [{"repeated": "So it was repeated in ωB97X-V, which gave any structure and vibrations here.", "no_saddle_in_DFT": "On the potential the free reactants can fall together into the products' complex with no barrier. ωB97X-V single points at 26 places on that approach, from -2 to -148 kJ/mol over those molecules in their lowest spins (with the zero of the first run), rise by 8 kJ/mol, so there may be a barrier of up to about that, but a search from their top found no saddle of this reaction."}], "lowest_complexes_found": [{"what": "the reactants' complex", "enthalpy_over_the_free_reactants_at_298_K_kJ_mol": {"ωB97M-V": -78.9, "PW6B95-D3(BJ)": -93.4, "PBE0-D3(BJ)": -92.9, "r²SCAN-D4": -100.9, "range": "22.0 kJ/mol, 24% of their mean size", "signs": "agree"}, "entropy_at_298_K_J_mol_K": -161.5, "parting": ["Mo–Cl 2.27 Å, order 1.12", "Al–H 1.81 Å, order 0.31"], "forming": ["Mo–H 1.73 Å, order 0.62", "Al–Cl 3.28 Å, order 0.02"], "other_bonds_between_the_two": ["Mo–Al 2.71 Å, order 0.54", "H–Al 1.71 Å, order 0.46"], "charge_on_the_first_reactants_atoms_e": -0.03, "spin_on_them": 0.99}]}], "rates": {"no_saddle": "The methods enter only by the reaction's free energy, so their agreement says nothing of the rate's error.", "°C": [100, 200, 300, 400], "log10_rate_constant_cm3_per_molecule_and_s": {"hard spheres": [-9.4, -9.3, -9.3, -9.2]}, "ωB97M-V_log10_chance_per_collision": [0.0, 0.0, 0.0, 0.0], "ωB97M-V_limited_at_300_°C_by": "the reactants' meeting, so this is only a ceiling, and the need to line up can make the real rate far lower"}, "doubts": ["Some of these results are doubtful; see the notes after them."], "notes_on_the_results": {"doubts": ["A stage of the doublet path has no saddle in DFT, and its rate takes that stage to be no bottleneck.", "At 100 °C and 1 bar a complex's free energy in ωB97M-V is 76 kJ/mol under both the free reactants' and the products'. So once collisions have cooled it the pair can be held there, and the products may come far more slowly than this rate, which counts only free reactants."]}, "run_times": ["search over shapes, conformers and spins, with the learned potential OrbMol-v2, 4 runs (4 to 6 atoms): 13 to 36 s each on 4 vCPUs (AMD EPYC, Intel Xeon).", "ωB97X-D3(BJ) relaxations and vibrations, and single points in four functionals, in PySCF, 4 runs (6 atoms): 450 to 1,041 s each on 16 vCPUs (AMD EPYC, Intel Xeon).", "search for forms with the ligands in other places, with the learned potential OrbMol-v2, 2 runs (6 atoms): 27 to 32 s each on 4 vCPUs (AMD EPYC).", "ωB97X-D3(BJ) relaxations and vibrations, and single points in four functionals, in PySCF, 2 runs (4 atoms): 15 to 25 s each on 4 vCPUs (AMD EPYC).", "search for a reaction's path, with the learned potential OrbMol-v2 (10 atoms): 210 s on 16 vCPUs (AMD EPYC).", "ωB97X-D3(BJ) single points along a path, and a saddle search from its top, in PySCF (10 atoms): 4,960 s on 8 vCPUs (AMD EPYC).", "ωB97X-V single points along a path, and a saddle search from its top, in PySCF (10 atoms): 4,441 s on 32 vCPUs (Intel Xeon).", "ωB97X-D3(BJ) relaxation of a complex, its vibrations, and single points in four functionals, in PySCF, 2 runs (10 atoms): 1,610 to 1,699 s each on 8 vCPUs (AMD EPYC).", "ωB97X-V relaxation of a complex, its vibrations, and single points in four functionals, in PySCF (10 atoms): 993 s on 32 vCPUs (Intel Xeon).", "CCSD(T) in a triple-zeta basis, and MP2 in that and a quadruple-zeta one, in PySCF, 2 runs (6 atoms): 633 to 1,511 s each on 8 vCPUs (AMD EPYC).", "CCSD(T) in a triple-zeta basis, and MP2 in that and a quadruple-zeta one, in PySCF, 2 runs (4 atoms): 7 to 17 s each on 4 vCPUs (AMD EPYC)."]}